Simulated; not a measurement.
{"material": "Fd-3m MgSc₂S₄(100) on P4₁2₁2 TeO₂(100)", "family": "junctions of semiconductors and insulators", "design": {"substrate": "TeO2", "film": "MgSc2S4", "fit": 1}, "method": "One abrupt interface between two stoichiometric slabs in vacuum, at 0 K, with the film strained to the substrate. Indices are on the axes of each space group's standard setting. Each crystal was relaxed beforehand in r²SCAN+rVV10 in VASP. The learned potential PET-MAD ranked its faces and endings, and with D3 chose the arrangement, and but for magnetic metals and some other magnets set the film's thinning and inner displacements and each slab's far face, which DFT holds as they are. r²SCAN+rVV10 in our DFT code (PAW, 480 eV, dipole correction) relaxed up to 6 Å on each side of the interface, and the same atoms of each slab alone, for up to three pairs of endings. The values are those of the pair with the highest work of separation less the cost of its two cuts, which is the potential's less what the bare slabs gain in DFT. Band edges are those of the unstrained bulk crystals in HSE06, plus any spin–orbit shift from r²SCAN in VASP, lined up by the atoms' potentials in each slab's middle, and followed to the interface along any field there.", "check_against_measurements": {"summary": "The valence offsets were compared with published measurements on 103 pairs, whatever face was measured, and the conduction offsets on 40, many of them derived from measured gaps. They were 0.91 and 0.93 eV off (root mean square). Half of the valence offsets were within 0.38 eV, but 19 missed by over 1 eV, and the worst by 3.9 eV. Sorted afterwards, those with a face that is said to be made neutral by a partly filled plane, or with a warning of a field, did no better than predicting no change, and those with a gap of over 6 eV were about 1.2 eV off. The work and the dipole are unchecked. About a fifth of the library was added after this comparison: most of its magnets, ordered alloys and semimetals, every crystal of over 24 atoms, and those with Pr, Nd or a noble gas.", "properties": {"valence offset": {"bar": "missed, with a mean error in a change of 0.92 eV, against a bar of 0.35 and 1.76 for predicting no change", "least_change_taken_as_resolved": "0.95 eV"}, "conduction offset": {"bar": "missed, with a mean error in a change of 0.70 eV, against a bar of 0.35 and 1.42 for predicting no change", "least_change_taken_as_resolved": "0.95 eV"}}}, "known_limit": "Our DFT code often warns that a k-mesh, which is shifted off Γ, lacks the crystal's symmetry. For 107 bulk crystals with that warning, the HSE06 gaps were within 0.1 eV of VASP's. Its effect on the slabs is untested.", "warnings": ["Nothing tests how far the two crystals would react in time, or whether this interface could be grown. Other faces, endings or oxygen contents can give very different values."], "caution": "Some of these results are doubtful; see the notes after them.", "substrate": {"formula": "TeO2", "space_group": "P4_12_12", "lattice_lengths_A": [4.776, 4.776, 7.6], "face": "(100)", "cells_in_the_ending": 1, "outer_planes_before_relaxing": "Te, O at 0.5 Å, O₂ at 1.1 Å, O at 1.6 Å (the cut goes through a plane of Te₂, and leaves it partly filled, with Te)", "on_the_relaxed_bare_face": "each element's outermost atom lies at a depth of 0.0 Å for Te and 0.2 Å for O", "hse06_gap_eV": 4.13, "r2scan_rvv10_gap_without_spin_orbit_coupling_eV": 3.46, "spin_orbit_coupling_included": true, "bare_ionisation_energy_eV": 6.53, "bare_electron_affinity_eV": 2.41}, "film": {"formula": "MgSc2S4", "space_group": "Fd-3m", "lattice_lengths_A": [10.634, 10.634, 10.634], "face": "(100)", "cells_in_the_ending": 1, "outer_planes_before_relaxing": "ScS₂, Mg at 1.4 Å, Sc₂S₄ at 2.7 Å (the cut goes through a plane of Sc₂S₄, and leaves it partly filled, with ScS₂)", "on_the_relaxed_bare_face": "each element's outermost atom lies at a depth of 0.0 Å for S, 0.9 Å for Sc and 2.1 Å for Mg", "note": "The lattice lengths are the unstrained crystal's, and the bare levels the strained film's.", "hse06_gap_eV": 2.61, "r2scan_rvv10_gap_without_spin_orbit_coupling_eV": 1.96, "spin_orbit_coupling_included": false, "bare_ionisation_energy_eV": 7.63, "bare_electron_affinity_eV": 5.02}, "fit": "2 cells of MgSc₂S₄(100) on 3 of TeO₂(100), with [011] along [001], in 108.9 Å² and 242 atoms; the film is strained by +1.1% and −4.7% in the plane and +1.9% along its normal", "values": {"valence_offset_eV": 0.48, "conduction_offset_eV": -1.03, "work_of_separation_J_per_m2": 1.18, "shortest_distance_across_A": 1.96, "interface_dipole_eV": 1.58, "alignment": "straddling (type I), with the lower conduction edge in MgSc₂S₄ and the higher valence edge in MgSc₂S₄"}, "standard_errors": {}, "definitions": {"valence_offset_eV": "The film's valence edge less the substrate's.", "conduction_offset_eV": "The film's conduction edge less the substrate's.", "work_of_separation_J_per_m2": "The energy to part the interface into two relaxed slabs, with the film still strained.", "shortest_distance_across_A": "The shortest distance between an atom of the substrate and one of the film.", "interface_dipole_eV": "How far joining raises the film's levels against the substrate's, from where a common vacuum level puts them."}, "search": ["the learned potential PET-MAD, with D3's dispersion, relaxed 32 placings, and has a work of separation of 1.19 J/m² for this one", "TeO₂ ends, before relaxing and in one cell of its face, in Te, O at 0.5 Å, O₂ at 1.1 Å, O at 1.6 Å (the cut goes through a plane of Te₂, and leaves it partly filled, with Te)", "MgSc₂S₄ ends, before relaxing and in one cell of its face, in ScS₂, Mg at 1.4 Å, Sc₂S₄ at 2.7 Å (the cut goes through a plane of Sc₂S₄, and leaves it partly filled, with ScS₂)"], "other_endings": [], "bonding": "shortest distance across 1.96 Å (Sc–O, the film's atom first); contacts within 1.17 times their covalent radii and 0.7 Å of both atoms' shortest: Sc–O 5.5 per nm² at 1.96–2.23 Å, S–Te 3.7 per nm² at 2.57–2.80 Å", "structure": {"cell_A": [[0.0, 7.6, 0.0], [-14.328, 0.0, 0.0], [0.0, 0.0, 53.76]], "symbols": "Te O O O O Te Te O O O O Te Te O O O O Te Te O O O O Te Te O O O O Te Te O O O O Te Te O O O O Te Te O O O O Te Te O O O O Te Te O O O O Te Te O O O O Te Te O O O O Te Te O O O O Te Te O O O O Te Te O O O O Te Te O O O O Te Te O O O O Te Te O O O O Te Te O O O O Te Te O O O O Te Te O O O O Te Te O O O O Te Te O O O O Te Te O O O O Te S Sc S Mg S S Sc Sc S S Mg S S Sc Sc S S Mg S S Sc Sc S S Mg S S Sc Sc S S Mg S S Sc Sc S S Mg S S Sc Sc S S Mg S Sc S S Sc S Mg S S Sc Sc S S Mg S S Sc Sc S S Mg S S Sc Sc S S Mg S S Sc Sc S S Mg S S Sc Sc S S Mg S S Sc Sc S S Mg S Sc S", "substrate_atoms": 144, "positions_from_the_learned_potential_A": [[-4.88, 7.51, 7.38], [-6.37, 6.4, 7.55], [-7.9, 4.14, 8.35], [-5.49, 1.51, 8.11], [-8.67, 6.99, 8.93], [-7.31, 5.55, 9.33], [-7.08, 2.03, 9.58], [-5.93, 3.41, 10.17], [-8.83, 5.25, 10.77], [-6.43, 0.58, 10.67], [-8.31, 2.41, 11.23], [-9.44, 3.82, 11.83], [-4.91, 0.01, 12.0], [-6.03, 6.19, 12.54], [-7.82, 4.29, 13.1], [-5.43, 1.41, 13.17], [-8.4, 7.11, 13.67], [-7.27, 5.7, 14.22], [-7.05, 1.9, 14.44], [-5.93, 3.31, 14.98], [-8.9, 5.21, 15.48], [-6.51, 0.49, 15.56], [-8.32, 2.39, 16.06], [-9.44, 3.8, 16.61], [-4.88, 0.0, 16.82], [-6.01, 6.19, 17.37], [-7.82, 4.29, 17.87], [-5.43, 1.41, 17.95], [-8.4, 7.11, 18.45], [-7.27, 5.7, 18.99], [-7.05, 1.9, 19.21], [-5.93, 3.31, 19.76], [-8.9, 5.21, 20.26], [-6.51, 0.49, 20.34], [-8.31, 2.37, 20.89], [-9.42, 3.83, 21.42], [-4.9, 7.58, 21.57], [-5.94, 6.1, 22.0], [-7.77, 4.4, 22.52], [-5.61, 1.36, 22.75], [-8.17, 7.29, 23.06], [-7.25, 5.76, 23.77], [-7.14, 1.96, 23.81], [-6.14, 3.55, 24.34], [-8.9, 5.29, 24.73], [-6.77, 0.98, 25.35], [-7.96, 3.01, 26.51], [-9.21, 4.42, 26.44], [-0.1, 7.51, 7.38], [-1.59, 6.4, 7.55], [-3.12, 4.14, 8.35], [-0.72, 1.51, 8.11], [-3.89, 6.99, 8.93], [-2.53, 5.55, 9.33], [-2.3, 2.03, 9.58], [-1.15, 3.41, 10.17], [-4.05, 5.25, 10.77], [-1.66, 0.58, 10.67], [-3.53, 2.41, 11.23], [-4.66, 3.82, 11.83], [-0.13, 0.01, 12.0], [-1.26, 6.19, 12.54], [-3.04, 4.29, 13.1], [-0.66, 1.41, 13.17], [-3.62, 7.11, 13.67], [-2.5, 5.7, 14.22], [-2.28, 1.9, 14.44], [-1.16, 3.31, 14.98], [-4.12, 5.21, 15.48], [-1.73, 0.49, 15.56], [-3.54, 2.39, 16.06], [-4.67, 3.8, 16.61], [-0.11, 0.0, 16.82], [-1.23, 6.19, 17.37], [-3.04, 4.29, 17.87], [-0.66, 1.41, 17.95], [-3.62, 7.11, 18.45], [-2.5, 5.7, 18.99], [-2.28, 1.9, 19.21], [-1.16, 3.31, 19.76], [-4.12, 5.21, 20.26], [-1.73, 0.49, 20.34], [-3.55, 2.4, 20.87], [-4.7, 3.82, 21.4], [-0.1, 7.51, 21.7], [-1.46, 6.23, 22.12], [-3.13, 4.3, 22.73], [-0.48, 1.35, 22.84], [-3.78, 7.12, 23.35], [-2.58, 5.73, 23.83], [-2.32, 1.83, 23.92], [-1.3, 3.29, 24.67], [-3.96, 5.09, 25.32], [-1.77, 0.6, 25.25], [-4.04, 2.2, 24.86], [-4.82, 3.53, 25.95], [-9.65, 7.51, 7.38], [-11.15, 6.4, 7.55], [-12.68, 4.14, 8.35], [-10.27, 1.51, 8.11], [-13.44, 6.99, 8.93], [-12.09, 5.55, 9.33], [-11.85, 2.03, 9.58], [-10.7, 3.41, 10.17], [-13.6, 5.25, 10.77], [-11.21, 0.58, 10.67], [-13.09, 2.41, 11.23], [-14.21, 3.82, 11.83], [-9.68, 0.01, 12.0], [-10.81, 6.19, 12.54], [-12.6, 4.29, 13.1], [-10.21, 1.41, 13.17], [-13.17, 7.11, 13.67], [-12.05, 5.7, 14.22], [-11.83, 1.9, 14.44], [-10.71, 3.31, 14.98], [-13.67, 5.21, 15.48], [-11.28, 0.49, 15.56], [-13.1, 2.39, 16.06], [-14.22, 3.8, 16.61], [-9.66, 0.0, 16.82], [-10.78, 6.19, 17.37], [-12.6, 4.29, 17.87], [-10.21, 1.41, 17.95], [-13.17, 7.11, 18.45], [-12.05, 5.7, 18.99], [-11.83, 1.9, 19.21], [-10.71, 3.31, 19.76], [-13.67, 5.21, 20.26], [-11.28, 0.49, 20.34], [-13.15, 2.31, 20.77], [-14.17, 3.75, 21.39], [-9.77, 0.04, 21.74], [-10.8, 6.15, 22.29], [-12.45, 4.07, 22.58], [-10.5, 1.36, 22.89], [-13.45, 6.62, 23.39], [-12.08, 5.42, 23.84], [-11.08, 1.64, 24.92], [-10.21, 3.31, 24.72], [-13.15, 4.11, 25.25], [-9.64, 0.49, 25.33], [-14.17, 2.63, 27.41], [-0.37, 4.2, 26.31], [-1.02, 4.55, 46.38], [-1.17, 6.46, 45.11], [-14.16, 0.84, 45.67], [-1.27, 2.74, 44.93], [-10.58, 6.52, 43.73], [-14.02, 6.3, 43.1], [-12.62, 0.8, 43.59], [-12.17, 4.55, 43.16], [-14.0, 2.84, 43.06], [-10.59, 2.59, 43.45], [-1.79, 6.4, 41.84], [-12.16, 4.42, 40.69], [-12.26, 0.78, 40.88], [-10.44, 2.54, 40.71], [-14.01, 2.62, 40.59], [-1.5, 0.8, 40.5], [-1.53, 4.4, 40.5], [-12.29, 6.45, 39.35], [-14.16, 2.63, 38.05], [-10.43, 2.65, 38.05], [-1.55, 4.54, 37.94], [-1.55, 0.74, 37.93], [-10.43, 6.45, 37.82], [-14.16, 6.43, 37.83], [-12.29, 2.65, 36.52], [-1.56, 0.66, 35.34], [-1.54, 4.63, 35.35], [-14.09, 6.44, 35.23], [-10.51, 6.45, 35.23], [-12.29, 4.63, 35.11], [-12.31, 0.66, 35.11], [-1.55, 2.65, 33.93], [-10.61, 6.44, 32.68], [-14.03, 6.42, 32.62], [-12.34, 0.76, 32.54], [-12.3, 4.49, 32.51], [-14.04, 2.65, 32.34], [-10.55, 2.6, 32.42], [-1.63, 6.48, 31.15], [-12.11, 4.42, 29.93], [-12.26, 0.75, 30.02], [-10.4, 2.5, 29.82], [-13.93, 2.7, 29.65], [-1.39, 0.81, 29.63], [-1.27, 4.63, 29.66], [-13.49, 6.33, 29.26], [-10.81, 2.19, 27.41], [-8.35, 0.96, 26.73], [-13.69, 6.7, 26.92], [-8.19, 4.55, 46.38], [-8.33, 6.46, 45.11], [-7.0, 0.84, 45.67], [-8.43, 2.74, 44.93], [-3.42, 6.52, 43.73], [-6.85, 6.3, 43.1], [-5.45, 0.8, 43.59], [-5.01, 4.55, 43.16], [-6.84, 2.84, 43.06], [-3.43, 2.59, 43.45], [-8.95, 6.4, 41.84], [-4.99, 4.42, 40.69], [-5.1, 0.78, 40.88], [-3.28, 2.54, 40.71], [-6.85, 2.62, 40.59], [-8.66, 0.8, 40.5], [-8.7, 4.4, 40.5], [-5.13, 6.45, 39.35], [-6.99, 2.63, 38.05], [-3.27, 2.65, 38.05], [-8.71, 4.54, 37.94], [-8.71, 0.74, 37.93], [-3.27, 6.45, 37.82], [-6.99, 6.43, 37.83], [-5.13, 2.65, 36.52], [-8.73, 0.66, 35.34], [-8.71, 4.63, 35.35], [-6.93, 6.44, 35.23], [-3.34, 6.45, 35.23], [-5.12, 4.63, 35.11], [-5.14, 0.66, 35.11], [-8.71, 2.65, 33.93], [-3.43, 6.46, 32.67], [-6.87, 6.46, 32.55], [-5.1, 0.75, 32.51], [-5.12, 4.58, 32.53], [-6.81, 2.65, 32.48], [-3.4, 2.67, 32.43], [-8.89, 6.36, 31.07], [-5.08, 4.49, 29.92], [-5.02, 0.9, 29.9], [-3.15, 2.77, 29.87], [-6.87, 2.68, 30.04], [-8.44, 0.73, 29.52], [-8.64, 4.36, 29.67], [-6.36, 6.5, 29.18], [-2.93, 2.72, 27.45], [-1.04, 0.97, 27.05], [-7.27, 6.14, 27.0]], "relaxed_positions_A": [[-4.88, 7.51, 7.38], [-6.37, 6.4, 7.55], [-7.9, 4.14, 8.35], [-5.49, 1.51, 8.11], [-8.67, 6.99, 8.93], [-7.31, 5.55, 9.33], [-7.08, 2.03, 9.58], [-5.93, 3.41, 10.17], [-8.83, 5.25, 10.77], [-6.43, 0.58, 10.67], [-8.31, 2.41, 11.23], [-9.44, 3.82, 11.83], [-4.91, 0.01, 12.0], [-6.03, 6.19, 12.54], [-7.82, 4.29, 13.1], [-5.43, 1.41, 13.17], [-8.4, 7.11, 13.67], [-7.27, 5.7, 14.22], [-7.05, 1.9, 14.44], [-5.93, 3.31, 14.98], [-8.9, 5.21, 15.48], [-6.51, 0.49, 15.56], [-8.32, 2.39, 16.06], [-9.44, 3.8, 16.61], [-4.88, 0.0, 16.82], [-6.01, 6.19, 17.37], [-7.82, 4.29, 17.87], [-5.43, 1.41, 17.95], [-8.4, 7.11, 18.45], [-7.27, 5.7, 18.99], [-7.05, 1.9, 19.21], [-5.93, 3.31, 19.76], [-8.9, 5.21, 20.26], [-6.51, 0.49, 20.34], [-8.32, 2.37, 20.89], [-9.43, 3.83, 21.41], [-4.9, 7.58, 21.56], [-5.93, 6.11, 22.02], [-7.8, 4.42, 22.53], [-5.61, 1.34, 22.75], [-8.16, 7.32, 23.05], [-7.26, 5.78, 23.75], [-7.15, 1.95, 23.78], [-6.14, 3.53, 24.3], [-8.92, 5.36, 24.73], [-6.83, 1.01, 25.34], [-8.0, 3.07, 26.5], [-9.2, 4.51, 26.44], [-0.1, 7.51, 7.38], [-1.59, 6.4, 7.55], [-3.12, 4.14, 8.35], [-0.72, 1.51, 8.11], [-3.89, 6.99, 8.93], [-2.53, 5.55, 9.33], [-2.3, 2.03, 9.58], [-1.15, 3.41, 10.17], [-4.05, 5.25, 10.77], [-1.66, 0.58, 10.67], [-3.53, 2.41, 11.23], [-4.66, 3.82, 11.83], [-0.13, 0.01, 12.0], [-1.26, 6.19, 12.54], [-3.04, 4.29, 13.1], [-0.66, 1.41, 13.17], [-3.62, 7.11, 13.67], [-2.5, 5.7, 14.22], [-2.28, 1.9, 14.44], [-1.16, 3.31, 14.98], [-4.12, 5.21, 15.48], [-1.73, 0.49, 15.56], [-3.54, 2.39, 16.06], [-4.67, 3.8, 16.61], [-0.11, 0.0, 16.82], [-1.23, 6.19, 17.37], [-3.04, 4.29, 17.87], [-0.66, 1.41, 17.95], [-3.62, 7.11, 18.45], [-2.5, 5.7, 18.99], [-2.28, 1.9, 19.21], [-1.16, 3.31, 19.76], [-4.12, 5.21, 20.26], [-1.73, 0.49, 20.34], [-3.56, 2.4, 20.86], [-4.69, 3.82, 21.39], [-0.09, 7.51, 21.7], [-1.4, 6.21, 22.14], [-3.11, 4.3, 22.71], [-0.48, 1.33, 22.84], [-3.73, 7.12, 23.32], [-2.58, 5.72, 23.81], [-2.32, 1.81, 23.91], [-1.3, 3.26, 24.69], [-4.0, 5.08, 25.26], [-1.77, 0.6, 25.25], [-4.03, 2.19, 24.86], [-4.84, 3.53, 25.9], [-9.65, 7.51, 7.38], [-11.15, 6.4, 7.55], [-12.68, 4.14, 8.35], [-10.27, 1.51, 8.11], [-13.44, 6.99, 8.93], [-12.09, 5.55, 9.33], [-11.85, 2.03, 9.58], [-10.7, 3.41, 10.17], [-13.6, 5.25, 10.77], [-11.21, 0.58, 10.67], [-13.09, 2.41, 11.23], [-14.21, 3.82, 11.83], [-9.68, 0.01, 12.0], [-10.81, 6.19, 12.54], [-12.6, 4.29, 13.1], [-10.21, 1.41, 13.17], [-13.17, 7.11, 13.67], [-12.05, 5.7, 14.22], [-11.83, 1.9, 14.44], [-10.71, 3.31, 14.98], [-13.67, 5.21, 15.48], [-11.28, 0.49, 15.56], [-13.1, 2.39, 16.06], [-14.22, 3.8, 16.61], [-9.66, 0.0, 16.82], [-10.78, 6.19, 17.37], [-12.6, 4.29, 17.87], [-10.21, 1.41, 17.95], [-13.17, 7.11, 18.45], [-12.05, 5.7, 18.99], [-11.83, 1.9, 19.21], [-10.71, 3.31, 19.76], [-13.67, 5.21, 20.26], [-11.28, 0.49, 20.34], [-13.14, 2.32, 20.77], [-14.17, 3.75, 21.38], [-9.75, 0.06, 21.69], [-10.77, 6.16, 22.27], [-12.45, 4.1, 22.57], [-10.48, 1.38, 22.84], [-13.38, 6.68, 23.37], [-12.03, 5.45, 23.79], [-11.09, 1.7, 24.83], [-10.22, 3.34, 24.67], [-13.14, 4.1, 25.25], [-9.67, 0.55, 25.28], [-14.19, 2.62, 27.42], [-0.36, 4.18, 26.27], [-1.04, 4.55, 46.42], [-1.18, 6.45, 45.15], [-14.18, 0.83, 45.7], [-1.28, 2.73, 44.96], [-10.6, 6.52, 43.77], [-14.03, 6.29, 43.13], [-12.63, 0.79, 43.63], [-12.19, 4.54, 43.19], [-14.02, 2.84, 43.1], [-10.61, 2.58, 43.48], [-1.8, 6.39, 41.88], [-12.17, 4.41, 40.72], [-12.27, 0.78, 40.91], [-10.46, 2.54, 40.75], [-14.02, 2.61, 40.62], [-1.51, 0.79, 40.54], [-1.55, 4.39, 40.53], [-12.31, 6.44, 39.38], [-14.17, 2.63, 38.08], [-10.44, 2.65, 38.09], [-1.56, 4.54, 37.97], [-1.56, 0.74, 37.97], [-10.45, 6.45, 37.86], [-14.17, 6.43, 37.86], [-12.31, 2.64, 36.56], [-1.58, 0.65, 35.38], [-1.56, 4.63, 35.38], [-14.1, 6.44, 35.27], [-10.52, 6.44, 35.26], [-12.3, 4.63, 35.14], [-12.32, 0.65, 35.15], [-1.56, 2.64, 33.97], [-10.62, 6.42, 32.71], [-14.04, 6.41, 32.66], [-12.35, 0.76, 32.56], [-12.31, 4.48, 32.54], [-14.05, 2.64, 32.35], [-10.56, 2.59, 32.42], [-1.63, 6.46, 31.18], [-12.12, 4.42, 29.95], [-12.26, 0.73, 30.05], [-10.42, 2.48, 29.79], [-13.93, 2.68, 29.63], [-1.39, 0.79, 29.65], [-1.27, 4.61, 29.68], [-13.48, 6.33, 29.22], [-10.83, 2.19, 27.4], [-8.42, 1.03, 26.71], [-13.7, 6.72, 26.91], [-8.2, 4.55, 46.42], [-8.34, 6.45, 45.15], [-7.01, 0.83, 45.7], [-8.45, 2.73, 44.96], [-3.43, 6.52, 43.77], [-6.87, 6.29, 43.13], [-5.47, 0.79, 43.63], [-5.02, 4.54, 43.19], [-6.85, 2.84, 43.1], [-3.44, 2.58, 43.48], [-8.96, 6.39, 41.88], [-5.01, 4.41, 40.72], [-5.11, 0.78, 40.91], [-3.29, 2.54, 40.75], [-6.86, 2.61, 40.62], [-8.67, 0.79, 40.54], [-8.71, 4.39, 40.53], [-5.14, 6.44, 39.38], [-7.01, 2.63, 38.08], [-3.28, 2.65, 38.09], [-8.73, 4.54, 37.97], [-8.73, 0.74, 37.97], [-3.28, 6.45, 37.86], [-7.01, 6.43, 37.86], [-5.14, 2.64, 36.56], [-8.74, 0.65, 35.38], [-8.72, 4.63, 35.38], [-6.94, 6.44, 35.27], [-3.36, 6.44, 35.26], [-5.14, 4.63, 35.14], [-5.16, 0.65, 35.15], [-8.73, 2.64, 33.97], [-3.43, 6.46, 32.7], [-6.89, 6.45, 32.58], [-5.11, 0.74, 32.54], [-5.12, 4.57, 32.56], [-6.82, 2.65, 32.52], [-3.41, 2.67, 32.45], [-8.9, 6.37, 31.09], [-5.08, 4.48, 29.94], [-5.03, 0.89, 29.94], [-3.15, 2.76, 29.86], [-6.88, 2.67, 30.07], [-8.45, 0.73, 29.54], [-8.65, 4.36, 29.7], [-6.35, 6.49, 29.19], [-2.95, 2.72, 27.45], [-1.07, 0.97, 27.05], [-7.3, 6.19, 27.02]], "largest_force_eV_per_A": 0.062}, "notes_on_the_results": {"warnings": ["TeO₂'s bare levels, and so the dipole, are those of its partly filled plane, and may be far from a real surface's. So may the line-up, where the crystals hardly bond.", "MgSc₂S₄'s bare levels, and so the dipole, are those of its partly filled plane, and may be far from a real surface's. So may the line-up, where the crystals hardly bond.", "The joined cell has rearranged, moving an atom of O in TeO₂ by 2.1 Å and an atom of Mg in MgSc₂S₄ by 1.4 Å, and another search could end elsewhere.", "The crystals have begun to react or mix, and the values include that. These atoms have lost at least half of their shortest bonds to their own crystal, and are bonded to the other: 2 O of TeO₂ (from Te to Sc).", "Alone, the slab of MgSc₂S₄ has rearranged, moving an atom of Mg by 1.2 Å, much as in the joined cell. Its bare levels are that slab's, and the work is measured against it."]}, "run_times": ["structure search with the learned potential PET-MAD and D3 (242 atoms): 923 s on 16 vCPUs (AMD EPYC).", "r²SCAN+rVV10 potentials and edges of a bulk crystal in our DFT code, 2 runs (12 to 14 atoms): 5 to 10 s each on 16 vCPUs (AMD EPYC).", "HSE06 band edges of a bulk crystal in our DFT code, 2 runs (12 to 14 atoms): 10 to 12 s each on 16 vCPUs (AMD EPYC).", "r²SCAN+rVV10 relaxation of a slab in our DFT code, 3 runs (98 to 242 atoms): 148 to 823 s each on 16 vCPUs (Intel Xeon).", "r²SCAN+rVV10 single point of a slab in our DFT code, 3 runs (98 to 242 atoms): 54 to 457 s each on 16 vCPUs (AMD EPYC, Intel Xeon)."]}